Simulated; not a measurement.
{"formula": "Cs2MnVSe4", "space_group": "Fddd", "property": "effective masses", "method": {"name": "r²SCAN+rVV10 without spin–orbit coupling or phonons, as the bare bands' conductivity masses, averaged over each edge's carriers at 300 K", "program": "The DFT code and BoltzTraP2 26.3.1", "known_error": "We have no test on magnets or on bands as narrow as its holes', whose masses depend strongly on the functional, and whose real carriers often hop as small polarons."}, "notes": ["A carrier's mass is the harmonic mean over directions.", "The distance to the next band is the least at one k-point, among the states within 0.1 eV of the edge.", "The masses are averaged over magnetic domains.", "The moments are held in their order, which a real crystal may have lost at 300 K. Another order, even of nearly the same energy, can halve or double a heavy mass.", "Values are capped at 50 mₑ. A heavier mass is only rough, and the interpolation's noise can make it far too light.", "The remaining notes are on the crystal's structure and ground state.", "Without a U, the gap in r²SCAN+rVV10 of a compound with moments on an open d shell can be several times too narrow.", "r²SCAN+rVV10 can choose the wrong magnetic order, or give one to a crystal that really has none."], "caution": "Some of these results are doubtful; see the notes after them.", "structure": {"origin_choice": 2, "cell": {"a": 5.884, "b": 14.326, "c": 25.103}, "sites": [["Cs", "16g", -0.375, 0.125, 0.3035], ["Mn", "8a", 0.125, 0.125, 0.125], ["V", "8b", 0.125, 0.125, 0.625], ["Se", "32h", 0.1034, 0.2799, 0.9286]], "relaxed_in": "r²SCAN+rVV10", "starting_structure": "a guess, made by putting other elements into another crystal's structure, and relaxing or resizing it with learned potentials"}, "values": {"electron_mass_mₑ": 2.8, "electron_masses_by_direction_mₑ": {"along a": 0.99, "along c": 25, "along b": "over 50"}, "electron_density_of_states_mass_mₑ": 4.6, "effective_density_of_conduction_states_at_300_K_per_cm3": 2.5e+20, "distance_to_the_next_conduction_band_of_its_spin_eV": 0.0, "hole_mass_mₑ": 3.6, "hole_masses_by_direction_mₑ": {"along a": 1.2, "along c": 44, "along b": "over 50"}, "hole_density_of_states_mass_mₑ": 5.3, "effective_density_of_valence_states_at_300_K_per_cm3": 3.1e+20, "distance_to_the_next_valence_band_of_its_spin_eV": 0.0}, "ground_state": {"method": "r²SCAN+rVV10", "program": "dft", "energy_above_hull_meV_per_atom": 21, "magnetic_order": "antiferromagnetic"}, "notes_on_the_results": {"notes": ["Electrons: 0.99 mₑ along a, 24.8 along c and 280 along b, with a harmonic mean of 2.84. Their density-of-states mass, with all bands and valleys, is 4.58 mₑ. At the edge's own wavevector, the next band of its spin lies 0.04 eV higher. Among the states within 0.1 eV of the edge, that vertical distance falls to zero.", "Holes: 1.23 mₑ along a, 43.5 along c and 1300 along b, with a harmonic mean of 3.60. Their density-of-states mass, with all bands and valleys, is 5.29 mₑ. At the edge's own wavevector, the next band of its spin lies 0.04 eV lower. Among the states within 0.1 eV of the edge, that vertical distance falls to zero.", "The gap of these bands, 0.48 eV, is well under HSE06's, 1.88, but HSE06 can overstate the gaps of such compounds, so either may be the nearer.", "The real crystal may be a metal, without these band edges.", "The magnetic cell is twice as large as the crystal's primitive cell. That folds the bands, so the next band can be the same one, brought from another wavevector.", "The remaining notes are on the crystal's structure and ground state.", "The crystal's relaxation moved far from the starting structure."]}, "run_times": {"this_property": ["r²SCAN+rVV10 single point with band energies, 5 runs (32 atoms, 48 k-points, spin-polarised): from 87 s (bands at 22 k-points) to 7.0 min (bands at 214 k-points) on 16 vCPUs (Intel Xeon), summing to 23 min.", "BoltzTraP2, band interpolation and Boltzmann transport (32 atoms, 16 bands, 372 irreducible k-points): 4 s on 4 vCPUs (Intel Xeon).", "Together these used 6.2 vCPU-hours."]}}